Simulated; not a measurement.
{"material": "I4/mmm TiAl₃(001) on P4₂/mnm GeO₂(100)", "family": "metals on semiconductors and insulators", "design": {"substrate": "GeO2", "film": "TiAl3", "fit": 1}, "method": "One abrupt interface between two stoichiometric slabs in vacuum, at 0 K, with the film strained to the substrate. Indices are on the axes of each space group's standard setting. Each crystal was relaxed beforehand in r²SCAN+rVV10 in VASP. The learned potential PET-MAD ranked its faces and endings, and with D3 chose the arrangement, and but for magnetic metals and some other magnets set the film's thinning and inner displacements and each slab's far face, which DFT holds as they are. r²SCAN+rVV10 in our DFT code (PAW, 480 eV, dipole correction) relaxed up to 6 Å on each side of the interface, and the same atoms of each slab alone, for up to three pairs of endings. The values are those of the pair with the highest work of separation less the cost of its two cuts, which is the potential's less what the bare slabs gain in DFT. Band edges are those of the unstrained bulk crystals in HSE06, plus any spin–orbit shift from r²SCAN in VASP, lined up by the atoms' potentials in each slab's middle, and followed to the interface along any field there.", "check_against_measurements": {"summary": "The barriers were compared with published measurements on 249 pairs, whatever face was measured and with a pair's two barriers related by its measured gap, and were 0.45 eV off for electrons and 0.53 for holes (root mean square), with the largest misses on wide gaps. Their differences between two substrates under one metal beat predicting none, though for electrons only narrowly without the gaps of over 5 eV, but those between two metals on one substrate didn't: they were 0.44 eV off against 0.38, though 70% of those measured at 0.2 eV or more had the right sign. The works were compared with those of 62 pairs, mostly from liquid drops on ceramics or glass and then raised by 28% (the median by which the solid metals' calculated surface energies exceed their liquids' measured surface tensions), and were 0.76 J/m² too high on average, most of all on nitrides, SiC and diamond, and their differences were worse than predicting none (1.04 against 0.54 J/m²). The dipole is unchecked. Where two metals' barriers were calculated to differ by 0.65 eV or more, the measured difference was typically a third of that, so a ranking of metals is the calculation's, and may not hold in real contacts. The 25 electron barriers that were calculated at 0.6 eV or less, with 1.5 eV or more for holes, were 0.5 eV too low on average. About a fifth of the library was added after this comparison: most of its magnets, ordered alloys and semimetals, every crystal of over 24 atoms, and those with Pr, Nd or a noble gas. Eleven electron barriers with those metals, seven of them Cr's, were then 0.77 eV off, or 0.43 without Cr on BN, which was 2.2 eV too low. Three more were stopped unfinished.", "properties": {"electron barrier": {"bar": "missed, with an error in a change of substrate of 0.63 eV, against a bar of 0.40 and 1.31 for predicting no change", "least_change_taken_as_resolved": "0.65 eV"}, "hole barrier": {"bar": "missed, with an error in a change of substrate of 0.80 eV, against a bar of 0.40 and 1.71 for predicting no change", "least_change_taken_as_resolved": "0.8 eV"}}, "failed": {"a barrier's change between two metals on one substrate": "an error of 0.44 eV, against a bar of 0.40 and 0.38 for predicting no change", "work of separation": "an error in a change of 1.04 J/m², against a bar of 0.45 and 0.54 for predicting no change"}}, "known_limit": "Against measurements of liquid metals on crystals with a gap, this method's works of separation did worse than predicting no change. They are those of ideal, clean faces, and can be many times the measured ones, above all on diamond, SiC and nitrides.", "warnings": ["Nothing tests how far the two crystals would react in time, or whether this interface could be grown. Other faces, endings or oxygen contents can give very different values."], "caution": "Some of these results are doubtful; see the notes after them.", "substrate": {"formula": "GeO2", "space_group": "P4_2/mnm", "lattice_lengths_A": [4.4, 4.4, 2.875], "face": "(100)", "cells_in_the_ending": 1, "outer_planes_before_relaxing": "O, Ge at 0.9 Å, O at 1.7 Å, O at 2.2 Å", "on_the_relaxed_bare_face": "each element's outermost atom lies at a depth of 0.0 Å for O and 1.0 Å for Ge", "hse06_gap_eV": 3.75, "r2scan_rvv10_gap_without_spin_orbit_coupling_eV": 2.51, "spin_orbit_coupling_included": true, "bare_ionisation_energy_eV": 9.58, "bare_electron_affinity_eV": 5.83}, "film": {"formula": "TiAl3", "space_group": "I4/mmm", "lattice_lengths_A": [3.816, 3.816, 8.548], "face": "(001)", "cells_in_the_ending": 1, "outer_planes_before_relaxing": "TiAl, Al₂ at 2.1 Å", "on_the_relaxed_bare_face": "each element's outermost atom lies at a depth of 0.0 Å for Al and 0.1 Å for Ti", "note": "The lattice lengths are the unstrained crystal's, and the bare levels the strained film's.", "bare_work_function_eV": 4.29}, "fit": "5 cells of TiAl₃(001) on 6 of GeO₂(100), with [2-10] along [001], in 75.9 Å² and 204 atoms; the film is strained by +3.1% and +1.1% in the plane and −0.9% along its normal", "values": {"electron_barrier_eV": -0.17, "hole_barrier_eV": 3.92, "work_of_separation_J_per_m2": 3.44, "shortest_distance_across_A": 1.77, "interface_dipole_eV": -1.37}, "standard_errors": {"electron_barrier_eV": 0.2, "hole_barrier_eV": 0.2, "interface_dipole_eV": 0.2}, "definitions": {"electron_barrier_eV": "The substrate's conduction edge less the Fermi level.", "hole_barrier_eV": "The Fermi level less the substrate's valence edge.", "work_of_separation_J_per_m2": "The energy to part the interface into two relaxed slabs, with the film still strained.", "shortest_distance_across_A": "The shortest distance between an atom of the substrate and one of the film.", "interface_dipole_eV": "How far joining raises the film's levels against the substrate's, from where a common vacuum level puts them.", "standard_errors": "Rough allowances for tied endings, a field in a slab, charge in r²SCAN's bands or a semimetal's gap on the k-mesh. They aren't statistical, and leave out the method's own error."}, "search": ["the learned potential PET-MAD, with D3's dispersion, relaxed 32 placings of 2 pairs of endings, and has a work of separation of 3.38 J/m² for this one", "GeO₂ ends, before relaxing and in one cell of its face, in O, Ge at 0.9 Å, O at 1.7 Å, O at 2.2 Å", "TiAl₃ ends, before relaxing and in one cell of its face, in TiAl, Al₂ at 2.1 Å"], "other_endings": ["in the same DFT with TiAl₃ ending in Al₂, TiAl at 2.1 Å, which ranks 0.86 J/m² behind: electron barrier 0.12 eV, hole barrier 3.63 eV, dipole −1.65 eV and work of separation 2.60 J/m², with a bare work function of 4.30 eV for TiAl₃ and Al–O nearest across (its joined cell's furthest atom, of O, moved 2.34 Å; less sure, for charge in r²SCAN's own bands, a rearranged joined cell and the start of a reaction or of mixing)"], "bonding": "shortest distance across 1.77 Å (Al–O, the film's atom first); contacts within 1.17 times their covalent radii and 0.7 Å of both atoms' shortest: Al–O 7.9 per nm² at 1.77–1.87 Å, Ti–O 13.2 per nm² at 1.81–2.10 Å", "structure": {"cell_A": [[8.626, 0.0, 0.0], [0.0, 8.799, 0.0], [0.0, 0.0, 43.2]], "symbols": "O Ge O O Ge O O Ge O O Ge O O Ge O O Ge O O Ge O O Ge O O Ge O O Ge O O Ge O O Ge O O Ge O O Ge O O Ge O O Ge O O Ge O O Ge O O Ge O O Ge O O Ge O O Ge O O Ge O O Ge O O Ge O O Ge O O Ge O O Ge O O Ge O O Ge O O Ge O O Ge O O Ge O O Ge O O Ge O O Ge O O Ge O O Ge O O Ge O O Ge O O Ge O O Ge O O Ge O O Ge O O Ge O O Ge O O Ge O O Ge O Al Al Ti Al Al Al Ti Al Al Al Ti Al Al Al Ti Al Al Al Ti Al Al Al Ti Al Al Al Ti Al Al Al Ti Al Al Al Ti Al Al Al Ti Al Al Al Ti Al Al Al Ti Al Al Al Ti Al Al Al Ti Al Al Al Ti Al", "substrate_atoms": 144, "positions_from_the_learned_potential_A": [[8.62, 1.6, 6.83], [1.44, 2.12, 7.81], [0.0, 3.2, 8.58], [1.44, 0.92, 9.19], [0.0, 0.0, 10.01], [1.44, 3.54, 10.85], [8.63, 1.34, 11.36], [1.44, 2.2, 12.21], [0.0, 3.06, 13.06], [1.44, 0.86, 13.55], [0.0, 0.0, 14.41], [1.44, 3.54, 15.26], [0.0, 1.34, 15.75], [1.44, 2.2, 16.61], [0.0, 3.06, 17.46], [1.44, 0.86, 17.95], [0.0, 0.0, 18.81], [1.44, 3.57, 19.7], [8.62, 1.35, 20.15], [1.44, 2.21, 20.96], [0.0, 3.01, 21.89], [1.45, 0.89, 22.31], [0.06, 0.02, 23.21], [1.35, 2.11, 25.13], [8.62, 6.0, 6.83], [1.44, 6.52, 7.81], [0.0, 7.6, 8.58], [1.44, 5.32, 9.19], [0.0, 4.4, 10.01], [1.44, 7.94, 10.85], [8.63, 5.74, 11.36], [1.44, 6.6, 12.21], [0.0, 7.46, 13.06], [1.44, 5.26, 13.55], [0.0, 4.4, 14.41], [1.44, 7.94, 15.26], [0.0, 5.74, 15.75], [1.44, 6.6, 16.61], [0.0, 7.46, 17.46], [1.44, 5.26, 17.95], [0.0, 4.4, 18.81], [1.44, 7.98, 19.71], [0.01, 5.76, 20.16], [1.43, 6.63, 21.0], [0.0, 7.43, 21.93], [1.4, 5.26, 22.4], [8.58, 4.37, 23.16], [1.47, 6.71, 25.16], [2.87, 1.6, 6.83], [4.31, 2.12, 7.81], [2.88, 3.2, 8.58], [4.31, 0.92, 9.19], [2.88, 0.0, 10.01], [4.31, 3.54, 10.85], [2.88, 1.34, 11.36], [4.31, 2.2, 12.21], [2.88, 3.06, 13.06], [4.31, 0.86, 13.55], [2.88, 0.0, 14.41], [4.31, 3.54, 15.26], [2.88, 1.34, 15.75], [4.31, 2.2, 16.61], [2.88, 3.06, 17.46], [4.31, 0.86, 17.95], [2.88, 0.0, 18.81], [4.31, 3.57, 19.71], [2.89, 1.37, 20.16], [4.32, 2.21, 21.0], [2.87, 3.05, 21.93], [4.3, 0.81, 22.36], [2.84, 0.06, 23.22], [4.02, 2.33, 24.57], [2.87, 6.0, 6.83], [4.31, 6.52, 7.81], [2.88, 7.6, 8.58], [4.31, 5.32, 9.19], [2.88, 4.4, 10.01], [4.31, 7.94, 10.85], [2.88, 5.74, 11.36], [4.31, 6.6, 12.21], [2.88, 7.46, 13.06], [4.31, 5.26, 13.55], [2.88, 4.4, 14.41], [4.31, 7.94, 15.26], [2.88, 5.74, 15.75], [4.31, 6.6, 16.61], [2.88, 7.46, 17.46], [4.31, 5.26, 17.95], [2.88, 4.4, 18.81], [4.31, 7.97, 19.71], [2.87, 5.74, 20.2], [4.31, 6.61, 21.0], [2.87, 7.41, 21.97], [4.33, 5.25, 22.39], [2.87, 4.47, 23.15], [4.42, 6.88, 24.96], [5.75, 1.6, 6.83], [7.19, 2.12, 7.81], [5.75, 3.2, 8.58], [7.19, 0.92, 9.19], [5.75, 0.0, 10.01], [7.19, 3.54, 10.85], [5.75, 1.34, 11.36], [7.19, 2.2, 12.21], [5.75, 3.06, 13.06], [7.19, 0.86, 13.55], [5.75, 0.0, 14.41], [7.19, 3.54, 15.26], [5.75, 1.34, 15.75], [7.19, 2.2, 16.61], [5.75, 3.06, 17.46], [7.19, 0.86, 17.95], [5.75, 0.0, 18.81], [7.19, 3.56, 19.7], [5.75, 1.34, 20.18], [7.18, 2.2, 20.98], [5.75, 3.0, 21.93], [7.22, 0.84, 22.4], [5.77, 0.0, 23.2], [6.99, 1.94, 25.01], [5.75, 6.0, 6.83], [7.19, 6.52, 7.81], [5.75, 7.6, 8.58], [7.19, 5.32, 9.19], [5.75, 4.4, 10.01], [7.19, 7.94, 10.85], [5.75, 5.74, 11.36], [7.19, 6.6, 12.21], [5.75, 7.46, 13.06], [7.19, 5.26, 13.55], [5.75, 4.4, 14.41], [7.19, 7.94, 15.26], [5.75, 5.74, 15.75], [7.19, 6.6, 16.61], [5.75, 7.46, 17.46], [7.19, 5.26, 17.95], [5.75, 4.4, 18.81], [7.19, 7.96, 19.71], [5.74, 5.75, 20.16], [7.19, 6.6, 20.99], [5.76, 7.41, 21.92], [7.19, 5.2, 22.31], [5.78, 4.4, 23.26], [7.46, 6.56, 24.58], [1.41, 4.43, 36.37], [7.45, 5.31, 36.37], [8.31, 3.55, 34.37], [0.55, 6.19, 34.29], [7.45, 5.31, 32.23], [1.41, 4.43, 32.23], [0.55, 6.16, 30.1], [8.32, 3.54, 30.15], [1.4, 4.42, 27.94], [7.48, 5.33, 28.05], [1.38, 8.76, 25.7], [0.04, 5.72, 25.6], [3.13, 0.91, 36.37], [0.55, 1.79, 36.37], [1.41, 0.03, 34.37], [2.27, 2.67, 34.29], [0.55, 1.79, 32.23], [3.13, 0.91, 32.23], [2.27, 2.7, 30.09], [1.41, 0.03, 30.17], [3.09, 1.01, 28.03], [0.52, 1.72, 28.08], [3.04, 5.85, 25.81], [2.75, 3.16, 25.52], [6.58, 2.67, 36.37], [4.0, 3.55, 36.37], [4.86, 1.79, 34.37], [5.72, 4.43, 34.29], [4.0, 3.55, 32.23], [6.58, 2.67, 32.23], [5.72, 4.43, 30.08], [4.84, 1.8, 30.16], [6.61, 2.65, 28.11], [3.95, 3.54, 28.02], [6.22, 7.07, 25.75], [5.73, 4.45, 26.3], [8.31, 7.95, 36.37], [5.72, 0.03, 36.37], [6.59, 7.07, 34.37], [7.45, 0.91, 34.29], [5.72, 0.03, 32.23], [8.31, 7.95, 32.23], [7.44, 0.88, 30.13], [6.6, 7.06, 30.16], [8.36, 7.84, 28.06], [5.7, 0.02, 28.06], [8.41, 3.02, 25.74], [7.52, 0.58, 26.16], [4.86, 6.19, 36.37], [2.27, 7.07, 36.37], [3.14, 5.31, 34.37], [4.0, 7.95, 34.29], [2.27, 7.07, 32.23], [4.86, 6.19, 32.23], [4.01, 7.98, 30.13], [3.13, 5.32, 30.14], [4.83, 6.23, 28.11], [2.32, 7.15, 28.08], [5.21, 1.85, 25.8], [3.9, 8.33, 26.01]], "relaxed_positions_A": [[8.62, 1.6, 6.83], [1.44, 2.12, 7.81], [0.0, 3.2, 8.58], [1.44, 0.92, 9.19], [0.0, 0.0, 10.01], [1.44, 3.54, 10.85], [8.63, 1.34, 11.36], [1.44, 2.2, 12.21], [0.0, 3.06, 13.06], [1.44, 0.86, 13.55], [0.0, 0.0, 14.41], [1.44, 3.54, 15.26], [0.0, 1.34, 15.75], [1.44, 2.2, 16.61], [0.0, 3.06, 17.46], [1.44, 0.86, 17.95], [0.0, 0.0, 18.81], [1.44, 3.55, 19.66], [8.62, 1.35, 20.13], [1.44, 2.21, 20.99], [-0.0, 3.04, 21.84], [1.44, 0.91, 22.32], [0.04, 0.03, 23.23], [1.3, 1.99, 25.13], [8.62, 6.0, 6.83], [1.44, 6.52, 7.81], [0.0, 7.6, 8.58], [1.44, 5.32, 9.19], [0.0, 4.4, 10.01], [1.44, 7.94, 10.85], [8.63, 5.74, 11.36], [1.44, 6.6, 12.21], [0.0, 7.46, 13.06], [1.44, 5.26, 13.55], [0.0, 4.4, 14.41], [1.44, 7.94, 15.26], [0.0, 5.74, 15.75], [1.44, 6.6, 16.61], [0.0, 7.46, 17.46], [1.44, 5.26, 17.95], [0.0, 4.4, 18.81], [1.44, 7.95, 19.68], [0.01, 5.75, 20.15], [1.43, 6.61, 21.02], [-0.0, 7.45, 21.9], [1.39, 5.27, 22.42], [8.56, 4.36, 23.21], [1.47, 6.79, 25.22], [2.87, 1.6, 6.83], [4.31, 2.12, 7.81], [2.88, 3.2, 8.58], [4.31, 0.92, 9.19], [2.88, 0.0, 10.01], [4.31, 3.54, 10.85], [2.88, 1.34, 11.36], [4.31, 2.2, 12.21], [2.88, 3.06, 13.06], [4.31, 0.86, 13.55], [2.88, 0.0, 14.41], [4.31, 3.54, 15.26], [2.88, 1.34, 15.75], [4.31, 2.2, 16.61], [2.88, 3.06, 17.46], [4.31, 0.86, 17.95], [2.88, 0.0, 18.81], [4.31, 3.55, 19.67], [2.88, 1.36, 20.14], [4.31, 2.2, 21.02], [2.87, 3.07, 21.91], [4.3, 0.83, 22.36], [2.84, 0.07, 23.25], [3.96, 2.33, 24.67], [2.87, 6.0, 6.83], [4.31, 6.52, 7.81], [2.88, 7.6, 8.58], [4.31, 5.32, 9.19], [2.88, 4.4, 10.01], [4.31, 7.94, 10.85], [2.88, 5.74, 11.36], [4.31, 6.6, 12.21], [2.88, 7.46, 13.06], [4.31, 5.26, 13.55], [2.88, 4.4, 14.41], [4.31, 7.94, 15.26], [2.88, 5.74, 15.75], [4.31, 6.6, 16.61], [2.88, 7.46, 17.46], [4.31, 5.26, 17.95], [2.88, 4.4, 18.81], [4.3, 7.95, 19.67], [2.86, 5.74, 20.18], [4.31, 6.61, 21.0], [2.87, 7.43, 21.93], [4.33, 5.28, 22.37], [2.88, 4.49, 23.22], [4.34, 6.99, 25.02], [5.75, 1.6, 6.83], [7.19, 2.12, 7.81], [5.75, 3.2, 8.58], [7.19, 0.92, 9.19], [5.75, 0.0, 10.01], [7.19, 3.54, 10.85], [5.75, 1.34, 11.36], [7.19, 2.2, 12.21], [5.75, 3.06, 13.06], [7.19, 0.86, 13.55], [5.75, 0.0, 14.41], [7.19, 3.54, 15.26], [5.75, 1.34, 15.75], [7.19, 2.2, 16.61], [5.75, 3.06, 17.46], [7.19, 0.86, 17.95], [5.75, 0.0, 18.81], [7.19, 3.54, 19.66], [5.74, 1.32, 20.16], [7.19, 2.18, 20.99], [5.75, 3.01, 21.88], [7.22, 0.86, 22.37], [5.77, -0.0, 23.21], [6.99, 1.85, 25.04], [5.75, 6.0, 6.83], [7.19, 6.52, 7.81], [5.75, 7.6, 8.58], [7.19, 5.32, 9.19], [5.75, 4.4, 10.01], [7.19, 7.94, 10.85], [5.75, 5.74, 11.36], [7.19, 6.6, 12.21], [5.75, 7.46, 13.06], [7.19, 5.26, 13.55], [5.75, 4.4, 14.41], [7.19, 7.94, 15.26], [5.75, 5.74, 15.75], [7.19, 6.6, 16.61], [5.75, 7.46, 17.46], [7.19, 5.26, 17.95], [5.75, 4.4, 18.81], [7.19, 7.94, 19.67], [5.74, 5.75, 20.13], [7.19, 6.59, 20.99], [5.76, 7.44, 21.86], [7.19, 5.23, 22.3], [5.77, 4.4, 23.25], [7.46, 6.49, 24.69], [1.39, 4.44, 36.46], [7.43, 5.32, 36.46], [8.3, 3.56, 34.46], [0.53, 6.2, 34.39], [7.43, 5.32, 32.33], [1.39, 4.44, 32.33], [0.52, 6.19, 30.21], [8.31, 3.55, 30.25], [1.39, 4.42, 28.03], [7.47, 5.35, 28.19], [1.37, 8.78, 25.75], [0.08, 5.82, 25.76], [3.12, 0.92, 36.46], [0.53, 1.8, 36.46], [1.4, 0.04, 34.46], [2.26, 2.68, 34.39], [0.53, 1.8, 32.33], [3.12, 0.92, 32.33], [2.26, 2.69, 30.21], [1.39, 0.04, 30.28], [3.08, 1.02, 28.19], [0.53, 1.76, 28.2], [3.02, 5.81, 25.92], [2.67, 2.99, 25.7], [6.57, 2.68, 36.46], [3.98, 3.56, 36.46], [4.85, 1.8, 34.46], [5.71, 4.44, 34.39], [3.98, 3.56, 32.33], [6.57, 2.68, 32.33], [5.71, 4.44, 30.17], [4.85, 1.82, 30.27], [6.62, 2.62, 28.23], [3.93, 3.55, 28.16], [6.13, 7.01, 25.8], [5.73, 4.45, 26.49], [8.29, 7.96, 36.46], [5.71, 0.04, 36.46], [6.57, 7.08, 34.46], [7.43, 0.92, 34.39], [5.71, 0.04, 32.33], [8.29, 7.96, 32.33], [7.44, 0.9, 30.23], [6.56, 7.07, 30.27], [8.34, 7.86, 28.21], [5.7, 0.04, 28.2], [8.41, 3.03, 25.83], [7.51, 0.6, 26.31], [4.84, 6.2, 36.46], [2.26, 7.08, 36.46], [3.12, 5.32, 34.46], [3.98, 7.96, 34.39], [2.26, 7.08, 32.33], [4.84, 6.2, 32.33], [3.98, 7.99, 30.23], [3.11, 5.33, 30.25], [4.8, 6.27, 28.22], [2.26, 7.11, 28.22], [5.24, 1.89, 25.86], [3.88, 8.28, 26.29]], "largest_force_eV_per_A": 0.066}, "notes_on_the_results": {"warnings": ["The Fermi level has reached r²SCAN's own conduction band, whose carriers hold it back, so the barriers are less sure. The edges are read just behind the relaxed atoms.", "A negative barrier's size isn't reliable, since the edges were corrected after the charge had settled, and the k-mesh misses the band's extremum. It means that there is little or no barrier, and that the other is about the gap.", "The joined cell has rearranged, moving an atom of O in GeO₂ by 2.0 Å, and another search could end elsewhere.", "The crystals have begun to react or mix, and the values include that. These atoms have lost at least half of their shortest bonds to their own crystal, and are bonded to the other: 6 O of GeO₂ (from Ge to Al)."]}, "run_times": ["structure search with the learned potential PET-MAD and D3 (204 atoms): 811 s on 16 vCPUs (AMD EPYC).", "r²SCAN+rVV10 potentials and edges of a bulk crystal in our DFT code (6 atoms): 4 s on 16 vCPUs (AMD EPYC).", "HSE06 band edges of a bulk crystal in our DFT code (6 atoms): 5 s on 16 vCPUs (AMD EPYC).", "r²SCAN+rVV10 relaxation of a slab in our DFT code, 5 runs (60 to 204 atoms): 40 to 864 s each on 16 vCPUs (AMD EPYC, Intel Xeon).", "r²SCAN+rVV10 single point of a slab in our DFT code, 5 runs (60 to 204 atoms): 26 to 518 s each on 16 vCPUs (AMD EPYC, Intel Xeon)."]}